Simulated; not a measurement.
{"material": "Fm-3m TaN(100) on P-42₁m BaSe₃(100)", "family": "metals on semiconductors and insulators", "design": {"substrate": "BaSe3", "film": "TaN Fm-3m", "fit": 1}, "method": "One abrupt interface between two stoichiometric slabs in vacuum, at 0 K, with the film strained to the substrate. Indices are on the axes of each space group's standard setting. Each crystal was relaxed beforehand in r²SCAN+rVV10 in VASP. The learned potential PET-MAD ranked its faces and endings, and with D3 chose the arrangement, and but for magnetic metals and some other magnets set the film's thinning and inner displacements and each slab's far face, which DFT holds as they are. r²SCAN+rVV10 in our DFT code (PAW, 480 eV, dipole correction) relaxed up to 6 Å on each side of the interface, and the same atoms of each slab alone, for up to three pairs of endings. The values are those of the pair with the highest work of separation less the cost of its two cuts, which is the potential's less what the bare slabs gain in DFT. Band edges are those of the unstrained bulk crystals in HSE06, plus any spin–orbit shift from r²SCAN in VASP, lined up by the atoms' potentials in each slab's middle, and followed to the interface along any field there.", "check_against_measurements": {"summary": "The barriers were compared with published measurements on 249 pairs, whatever face was measured and with a pair's two barriers related by its measured gap, and were 0.45 eV off for electrons and 0.53 for holes (root mean square), with the largest misses on wide gaps. Their differences between two substrates under one metal beat predicting none, though for electrons only narrowly without the gaps of over 5 eV, but those between two metals on one substrate didn't: they were 0.44 eV off against 0.38, though 70% of those measured at 0.2 eV or more had the right sign. The works were compared with those of 62 pairs, mostly from liquid drops on ceramics or glass and then raised by 28% (the median by which the solid metals' calculated surface energies exceed their liquids' measured surface tensions), and were 0.76 J/m² too high on average, most of all on nitrides, SiC and diamond, and their differences were worse than predicting none (1.04 against 0.54 J/m²). The dipole is unchecked. Where two metals' barriers were calculated to differ by 0.65 eV or more, the measured difference was typically a third of that, so a ranking of metals is the calculation's, and may not hold in real contacts. The 25 electron barriers that were calculated at 0.6 eV or less, with 1.5 eV or more for holes, were 0.5 eV too low on average. About a fifth of the library was added after this comparison: most of its magnets, ordered alloys and semimetals, every crystal of over 24 atoms, and those with Pr, Nd or a noble gas. Eleven electron barriers with those metals, seven of them Cr's, were then 0.77 eV off, or 0.43 without Cr on BN, which was 2.2 eV too low. Three more were stopped unfinished.", "properties": {"electron barrier": {"bar": "missed, with an error in a change of substrate of 0.63 eV, against a bar of 0.40 and 1.31 for predicting no change", "least_change_taken_as_resolved": "0.65 eV"}, "hole barrier": {"bar": "missed, with an error in a change of substrate of 0.80 eV, against a bar of 0.40 and 1.71 for predicting no change", "least_change_taken_as_resolved": "0.8 eV"}}, "failed": {"a barrier's change between two metals on one substrate": "an error of 0.44 eV, against a bar of 0.40 and 0.38 for predicting no change", "work of separation": "an error in a change of 1.04 J/m², against a bar of 0.45 and 0.54 for predicting no change"}}, "known_limit": "Against measurements of liquid metals on crystals with a gap, this method's works of separation did worse than predicting no change. They are those of ideal, clean faces, and can be many times the measured ones, above all on diamond, SiC and nitrides.", "warnings": ["Nothing tests how far the two crystals would react in time, or whether this interface could be grown. Other faces, endings or oxygen contents can give very different values."], "caution": "Some of these results are doubtful; see the notes after them.", "substrate": {"formula": "BaSe3", "space_group": "P-42_1m", "lattice_lengths_A": [7.308, 7.308, 4.229], "face": "(100)", "cells_in_the_ending": 1, "outer_planes_before_relaxing": "Se, BaSe at 1.4 Å, Se at 2.8 Å", "on_the_relaxed_bare_face": "each element's outermost atom lies at a depth of 0.0 Å for Se and 1.7 Å for Ba", "hse06_gap_eV": 1.86, "r2scan_rvv10_gap_without_spin_orbit_coupling_eV": 1.33, "spin_orbit_coupling_included": true, "bare_ionisation_energy_eV": 5.93, "bare_electron_affinity_eV": 4.08}, "film": {"formula": "TaN", "space_group": "Fm-3m", "lattice_lengths_A": [4.389, 4.389, 4.389], "face": "(100)", "cells_in_the_ending": 1, "outer_planes_before_relaxing": "TaN, TaN at 2.2 Å", "on_the_relaxed_bare_face": "each element's outermost atom lies at a depth of 0.0 Å for N and 0.6 Å for Ta", "note": "The lattice lengths are the unstrained crystal's, and the bare levels the strained film's.", "bare_work_function_eV": 3.39}, "fit": "10 cells of TaN(100) on 3 of BaSe₃(100), with [001] along [01-1], in 92.7 Å² and 204 atoms; the film is strained by +0.1% and −3.8% in the plane and +1.2% along its normal", "values": {"electron_barrier_eV": 0.79, "hole_barrier_eV": 1.06, "work_of_separation_J_per_m2": 1.6, "shortest_distance_across_A": 2.48, "interface_dipole_eV": -1.48}, "standard_errors": {}, "definitions": {"electron_barrier_eV": "The substrate's conduction edge less the Fermi level.", "hole_barrier_eV": "The Fermi level less the substrate's valence edge.", "work_of_separation_J_per_m2": "The energy to part the interface into two relaxed slabs, with the film still strained.", "shortest_distance_across_A": "The shortest distance between an atom of the substrate and one of the film.", "interface_dipole_eV": "How far joining raises the film's levels against the substrate's, from where a common vacuum level puts them."}, "search": ["the learned potential PET-MAD, with D3's dispersion, relaxed 32 placings, and has a work of separation of 1.35 J/m² for this one", "BaSe₃ ends, before relaxing and in one cell of its face, in Se, BaSe at 1.4 Å, Se at 2.8 Å", "TaN ends, before relaxing and in one cell of its face, in TaN, TaN at 2.2 Å"], "other_endings": [], "bonding": "shortest distance across 2.48 Å (Ta–Se, the film's atom first); contacts within 1.17 times their covalent radii and 0.7 Å of both atoms' shortest: Ta–Se 8.6 per nm² at 2.48–2.77 Å", "structure": {"cell_A": [[4.229, 7.308, 0.0], [-8.457, 7.308, 0.0], [0.0, 0.0, 53.76]], "symbols": "Se Ba Se Se Se Ba Se Se Se Ba Se Se Se Ba Se Se Se Ba Se Se Se Ba Se Se Se Ba Se Se Se Ba Se Se Se Ba Se Se Se Ba Se Se Se Ba Se Se Se Ba Se Se Se Ba Se Se Se Ba Se Se Se Ba Se Se Se Ba Se Se Se Ba Se Se Se Ba Se Se Se Ba Se Se Se Ba Se Se Se Ba Se Se Ta N Ta N Ta N Ta N Ta N Ta N Ta N Ta N Ta N Ta N Ta N Ta N Ta N Ta N Ta N Ta N Ta N Ta N Ta N Ta N Ta N Ta N Ta N Ta N Ta N Ta N Ta N Ta N Ta N Ta N Ta N Ta N Ta N Ta N Ta N Ta N Ta N Ta N Ta N Ta N Ta N Ta N Ta N Ta N Ta N Ta N Ta N Ta N Ta N Ta N Ta N Ta N Ta N Ta N Ta N Ta N Ta N Ta N Ta N Ta N", "substrate_atoms": 84, "positions_from_the_learned_potential_A": [[-2.12, 9.31, 7.45], [-4.21, 7.4, 9.15], [-3.45, 10.76, 8.75], [-2.15, 12.26, 10.15], [-2.06, 8.77, 11.23], [-4.21, 11.02, 12.55], [-0.73, 7.35, 12.63], [-6.28, 5.91, 13.97], [-2.17, 9.56, 14.83], [-4.23, 7.31, 16.23], [-3.5, 10.96, 16.23], [-2.17, 12.36, 17.63], [-2.06, 8.7, 18.49], [-4.23, 10.96, 19.88], [-0.72, 7.31, 19.88], [-6.28, 5.91, 21.28], [-2.17, 9.56, 22.14], [-4.23, 7.31, 23.54], [-3.5, 10.96, 23.54], [-2.17, 12.36, 24.93], [-2.06, 8.7, 25.79], [-4.14, 10.91, 27.2], [-0.73, 7.22, 27.06], [-6.15, 5.77, 28.62], [-2.03, 9.98, 29.67], [-4.12, 7.77, 30.39], [-4.61, 10.71, 32.4], [-5.82, 6.26, 32.58], [-6.35, 9.31, 7.45], [0.02, 0.09, 9.15], [0.78, 3.45, 8.75], [2.08, 4.96, 10.15], [-6.28, 8.77, 11.23], [0.02, 3.71, 12.55], [-4.96, 7.35, 12.63], [2.17, 5.91, 13.97], [-6.4, 9.56, 14.83], [0.0, 0.0, 16.23], [0.72, 3.65, 16.23], [2.06, 5.05, 17.63], [-6.28, 8.7, 18.49], [-0.0, 3.65, 19.88], [-4.95, 7.31, 19.88], [2.17, 5.91, 21.28], [-6.4, 9.56, 22.14], [0.0, 0.0, 23.54], [0.72, 3.65, 23.54], [2.06, 5.05, 24.93], [-6.28, 8.7, 25.79], [-0.03, 3.62, 27.14], [-4.97, 7.28, 27.15], [2.18, 5.75, 28.6], [-6.7, 9.74, 29.72], [-4.13, 14.41, 30.63], [0.52, 2.95, 31.74], [2.02, 6.45, 32.59], [-2.12, 2.01, 7.45], [0.02, 7.4, 9.15], [-3.45, 3.45, 8.75], [-2.15, 4.96, 10.15], [2.17, 8.77, 11.23], [-4.21, 3.71, 12.55], [3.5, 7.35, 12.63], [-2.06, 5.91, 13.97], [-2.17, 2.26, 14.83], [-0.0, 7.31, 16.23], [-3.5, 3.65, 16.23], [-2.17, 5.05, 17.63], [2.17, 8.7, 18.49], [-0.0, 10.96, 19.88], [3.5, 7.31, 19.88], [-2.06, 5.91, 21.28], [-2.17, 2.26, 22.14], [-0.0, 7.31, 23.54], [-3.5, 3.65, 23.54], [-2.17, 5.05, 24.93], [2.17, 8.7, 25.79], [-0.01, 10.88, 27.23], [3.45, 7.25, 27.2], [-2.06, 5.88, 28.52], [-2.16, 2.48, 29.61], [-0.06, 7.56, 30.37], [-3.47, 3.94, 31.01], [-2.04, 5.53, 32.22], [-0.39, 4.29, 45.93], [0.67, 6.12, 46.31], [0.7, 6.11, 44.0], [-0.36, 4.28, 43.73], [-0.4, 4.3, 41.48], [0.65, 6.14, 41.74], [0.65, 6.12, 39.51], [-0.34, 4.26, 39.17], [-0.37, 4.29, 36.91], [0.66, 6.12, 37.25], [0.76, 6.14, 34.89], [-0.14, 4.24, 34.62], [-5.04, 9.4, 45.93], [-3.98, 11.23, 46.31], [-3.95, 11.22, 44.0], [-5.01, 9.4, 43.73], [-5.05, 9.42, 41.48], [-4.0, 11.25, 41.74], [-4.03, 11.26, 39.49], [-4.94, 9.36, 39.23], [-4.94, 9.33, 37.01], [-4.04, 11.25, 37.22], [-3.93, 11.08, 34.81], [-5.13, 9.32, 34.89], [0.46, 1.37, 45.93], [1.51, 3.2, 46.31], [1.54, 3.18, 44.0], [0.48, 1.36, 43.73], [0.44, 1.38, 41.48], [1.49, 3.21, 41.74], [1.58, 3.14, 39.47], [0.4, 1.4, 39.19], [0.41, 1.39, 36.94], [1.57, 3.15, 37.26], [1.68, 3.13, 33.95], [0.59, 1.4, 34.7], [1.73, 7.94, 45.93], [-1.45, 2.46, 46.31], [-1.42, 2.45, 44.0], [1.75, 7.94, 43.73], [1.71, 7.96, 41.48], [-1.47, 2.48, 41.74], [-1.46, 2.48, 39.5], [1.78, 7.91, 39.22], [1.83, 7.88, 36.99], [-1.47, 2.47, 37.23], [-1.27, 2.5, 34.98], [1.68, 8.13, 34.86], [-4.19, 6.48, 45.93], [-3.14, 8.31, 46.31], [-3.11, 8.3, 44.0], [-4.17, 6.47, 43.73], [-4.21, 6.5, 41.48], [-3.16, 8.33, 41.74], [-3.04, 8.27, 39.5], [-4.22, 6.51, 39.23], [-4.27, 6.54, 37.01], [-3.04, 8.26, 37.25], [-3.03, 8.34, 35.01], [-4.0, 6.47, 34.9], [-2.92, 13.06, 45.93], [-6.1, 7.58, 46.31], [-6.07, 7.57, 44.0], [-2.9, 13.05, 43.73], [-2.94, 13.07, 41.48], [-6.12, 7.6, 41.74], [-6.16, 7.61, 39.49], [-2.82, 13.0, 39.21], [-2.82, 12.99, 37.0], [-6.18, 7.62, 37.24], [-6.1, 7.47, 34.93], [-3.13, 13.0, 34.87], [2.57, 5.02, 45.93], [3.63, 6.85, 46.31], [3.66, 6.84, 44.0], [2.6, 5.01, 43.73], [2.56, 5.03, 41.48], [3.61, 6.87, 41.74], [3.73, 6.79, 39.49], [2.52, 5.04, 39.25], [2.5, 5.04, 37.02], [3.73, 6.78, 37.24], [3.49, 6.85, 34.93], [2.58, 4.81, 34.98], [-3.35, 3.56, 45.93], [-2.29, 5.39, 46.31], [-2.26, 5.38, 44.0], [-3.32, 3.55, 43.73], [-3.36, 3.57, 41.48], [-2.31, 5.41, 41.74], [-2.26, 5.39, 39.49], [-3.29, 3.56, 39.18], [-3.28, 3.59, 36.96], [-2.32, 5.44, 37.21], [-2.15, 5.35, 34.82], [-3.31, 3.61, 34.74], [-2.08, 10.14, 45.93], [-5.25, 4.66, 46.31], [-5.22, 4.65, 44.0], [-2.05, 10.13, 43.73], [-2.09, 10.15, 41.48], [-5.27, 4.68, 41.74], [-5.16, 4.6, 39.5], [-2.11, 10.16, 39.17], [-2.11, 10.18, 36.93], [-5.15, 4.62, 37.24], [-5.31, 4.76, 34.88], [-2.0, 10.17, 34.57], [-1.23, 7.21, 45.93], [-0.18, 9.04, 46.31], [-0.15, 9.03, 44.0], [-1.21, 7.2, 43.73], [-1.25, 7.23, 41.48], [-0.2, 9.06, 41.74], [-0.17, 9.06, 39.49], [-1.18, 7.21, 39.17], [-1.17, 7.18, 36.95], [-0.13, 9.05, 37.21], [-0.17, 9.14, 35.03], [-1.14, 7.27, 34.68]], "relaxed_positions_A": [[-2.12, 9.31, 7.45], [-4.21, 7.4, 9.15], [-3.45, 10.76, 8.75], [-2.15, 12.26, 10.15], [-2.06, 8.77, 11.23], [-4.21, 11.02, 12.55], [-0.73, 7.35, 12.63], [-6.28, 5.91, 13.97], [-2.17, 9.56, 14.83], [-4.23, 7.31, 16.23], [-3.5, 10.96, 16.23], [-2.17, 12.36, 17.63], [-2.06, 8.7, 18.49], [-4.23, 10.96, 19.88], [-0.72, 7.31, 19.88], [-6.28, 5.91, 21.28], [-2.17, 9.56, 22.14], [-4.23, 7.31, 23.54], [-3.5, 10.96, 23.54], [-2.17, 12.36, 24.93], [-2.06, 8.7, 25.79], [-4.16, 10.93, 27.2], [-0.71, 7.25, 27.08], [-6.13, 5.81, 28.57], [-1.98, 10.04, 29.7], [-4.12, 7.8, 30.44], [-4.57, 10.68, 32.4], [-5.8, 6.2, 32.56], [-6.35, 9.31, 7.45], [0.02, 0.09, 9.15], [0.78, 3.45, 8.75], [2.08, 4.96, 10.15], [-6.28, 8.77, 11.23], [0.02, 3.71, 12.55], [-4.96, 7.35, 12.63], [2.17, 5.91, 13.97], [-6.4, 9.56, 14.83], [0.0, 0.0, 16.23], [0.72, 3.65, 16.23], [2.06, 5.05, 17.63], [-6.28, 8.7, 18.49], [0.0, 3.65, 19.88], [-4.95, 7.31, 19.88], [2.17, 5.91, 21.28], [-6.4, 9.56, 22.14], [0.0, 0.0, 23.54], [0.72, 3.65, 23.54], [2.06, 5.05, 24.93], [-6.28, 8.7, 25.79], [-0.02, 3.62, 27.16], [-4.93, 7.32, 27.15], [2.18, 5.81, 28.57], [-6.68, 9.69, 29.68], [-4.11, 14.38, 30.67], [0.5, 2.88, 31.77], [1.96, 6.35, 32.53], [-2.12, 2.01, 7.45], [0.02, 7.4, 9.15], [-3.45, 3.45, 8.75], [-2.15, 4.96, 10.15], [2.17, 8.77, 11.23], [-4.21, 3.71, 12.55], [3.5, 7.35, 12.63], [-2.06, 5.91, 13.97], [-2.17, 2.26, 14.83], [0.0, 7.31, 16.23], [-3.5, 3.65, 16.23], [-2.17, 5.05, 17.63], [2.17, 8.7, 18.49], [0.0, 10.96, 19.88], [3.5, 7.31, 19.88], [-2.06, 5.91, 21.28], [-2.17, 2.26, 22.14], [0.0, 7.31, 23.54], [-3.5, 3.65, 23.54], [-2.17, 5.05, 24.93], [2.17, 8.7, 25.79], [0.0, 10.89, 27.21], [3.48, 7.27, 27.18], [-2.05, 5.91, 28.52], [-2.18, 2.46, 29.59], [-0.08, 7.57, 30.41], [-3.62, 3.82, 30.91], [-2.09, 5.48, 32.17], [-0.38, 4.29, 45.95], [0.68, 6.12, 46.33], [0.71, 6.1, 44.01], [-0.35, 4.28, 43.75], [-0.39, 4.3, 41.5], [0.66, 6.13, 41.76], [0.64, 6.13, 39.54], [-0.37, 4.27, 39.18], [-0.38, 4.29, 36.9], [0.7, 6.08, 37.34], [0.7, 6.15, 34.79], [-0.12, 4.22, 34.62], [-5.03, 9.4, 45.95], [-3.97, 11.23, 46.33], [-3.94, 11.22, 44.01], [-5.0, 9.39, 43.75], [-5.04, 9.42, 41.5], [-3.99, 11.25, 41.76], [-4.04, 11.28, 39.52], [-4.94, 9.36, 39.29], [-4.95, 9.32, 37.04], [-4.04, 11.28, 37.23], [-3.95, 11.13, 34.8], [-5.18, 9.37, 34.95], [0.47, 1.36, 45.95], [1.52, 3.19, 46.33], [1.55, 3.18, 44.01], [0.49, 1.36, 43.75], [0.45, 1.38, 41.5], [1.5, 3.21, 41.76], [1.56, 3.15, 39.5], [0.36, 1.41, 39.21], [0.4, 1.4, 36.92], [1.54, 3.16, 37.27], [1.67, 3.14, 33.95], [0.57, 1.43, 34.79], [1.74, 7.94, 45.95], [-1.44, 2.46, 46.33], [-1.41, 2.45, 44.01], [1.76, 7.93, 43.75], [1.72, 7.95, 41.5], [-1.46, 2.48, 41.76], [-1.48, 2.48, 39.56], [1.76, 7.93, 39.2], [1.77, 7.86, 36.92], [-1.44, 2.42, 37.21], [-1.27, 2.56, 34.97], [1.69, 8.15, 34.74], [-4.18, 6.48, 45.95], [-3.13, 8.31, 46.33], [-3.1, 8.3, 44.01], [-4.16, 6.47, 43.75], [-4.2, 6.49, 41.5], [-3.15, 8.33, 41.76], [-2.99, 8.24, 39.5], [-4.25, 6.53, 39.29], [-4.32, 6.56, 37.05], [-2.99, 8.23, 37.2], [-3.16, 8.4, 35.03], [-4.02, 6.42, 34.98], [-2.91, 13.06, 45.95], [-6.09, 7.58, 46.33], [-6.06, 7.57, 44.01], [-2.89, 13.05, 43.75], [-2.93, 13.07, 41.5], [-6.11, 7.59, 41.76], [-6.22, 7.66, 39.51], [-2.82, 13.02, 39.24], [-2.82, 13.04, 36.96], [-6.2, 7.66, 37.3], [-6.11, 7.44, 34.91], [-3.2, 13.06, 34.84], [2.58, 5.02, 45.95], [3.64, 6.85, 46.33], [3.67, 6.83, 44.01], [2.61, 5.01, 43.75], [2.57, 5.03, 41.5], [3.62, 6.86, 41.76], [3.71, 6.8, 39.51], [2.53, 5.04, 39.26], [2.51, 5.05, 37.02], [3.72, 6.81, 37.24], [3.35, 6.84, 34.87], [2.53, 4.81, 35.0], [-3.34, 3.56, 45.95], [-2.28, 5.38, 46.33], [-2.25, 5.37, 44.01], [-3.31, 3.55, 43.75], [-3.35, 3.57, 41.5], [-2.3, 5.4, 41.76], [-2.28, 5.4, 39.51], [-3.3, 3.54, 39.15], [-3.17, 3.59, 36.92], [-2.33, 5.46, 37.22], [-2.13, 5.39, 34.75], [-3.36, 3.65, 34.8], [-2.07, 10.13, 45.95], [-5.24, 4.65, 46.33], [-5.21, 4.64, 44.01], [-2.04, 10.12, 43.75], [-2.08, 10.15, 41.5], [-5.26, 4.67, 41.76], [-5.14, 4.59, 39.5], [-2.11, 10.15, 39.19], [-2.17, 10.19, 36.91], [-5.13, 4.59, 37.21], [-5.42, 4.81, 34.78], [-1.98, 10.17, 34.61], [-1.22, 7.21, 45.95], [-0.17, 9.04, 46.33], [-0.14, 9.03, 44.01], [-1.2, 7.2, 43.75], [-1.24, 7.22, 41.5], [-0.19, 9.06, 41.76], [-0.18, 9.05, 39.54], [-1.16, 7.21, 39.1], [-1.09, 7.13, 36.88], [-0.15, 9.09, 37.05], [-0.14, 9.06, 34.94], [-1.26, 7.33, 34.61]], "largest_force_eV_per_A": 0.053}, "notes_on_the_results": {"warnings": ["The joined cell has rearranged, moving an atom of Se in BaSe₃ by 1.9 Å, and another search could end elsewhere.", "The crystals have begun to react or mix, and the values include that. These atoms have lost at least half of their shortest bonds to their own crystal, and are bonded to the other: 4 Se of BaSe₃ (from Se to Ta)."]}, "run_times": ["structure search with the learned potential PET-MAD and D3 (204 atoms): 366 s on 16 vCPUs (AMD EPYC).", "r²SCAN+rVV10 potentials and edges of a bulk crystal in our DFT code (8 atoms): 6 s on 16 vCPUs (AMD EPYC).", "HSE06 band edges of a bulk crystal in our DFT code (8 atoms): 23 s on 16 vCPUs (AMD EPYC).", "r²SCAN+rVV10 relaxation of a slab in our DFT code, 5 runs (84 to 204 atoms): 85 to 3,900 s each on 16 vCPUs (AMD EPYC, Intel Xeon).", "r²SCAN+rVV10 single point of a slab in our DFT code (204 atoms): 402 s on 60 vCPUs (AMD EPYC).", "r²SCAN+rVV10 single point of a slab in our DFT code, 2 runs (84 to 120 atoms): 123 to 367 s each on 16 vCPUs (AMD EPYC)."]}